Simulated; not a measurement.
{"series": "Adsorption of the compounds MF4 on a free monolayer of MoS₂", "what_changes": "the central atom M", "about": "These values are gathered from the members' own records, and the series may have further members that aren't given here. A pair of members is compared in the methods that have both. The methods disagree on it if two put it in opposite orders, each by more than any stated margin, and it's otherwise too close to tell if one is within that margin. Signs are counted likewise. A percentage is null where the mean size is within the margin. Agreement between methods doesn't show that they're right.", "quantities": [{"quantity": "adsorption energy, in eV", "methods_and_checks": ["Plane-wave PAW DFT, with one adsorbate in a periodic slab's cell. A learned potential proposed the poses, r²SCAN+rVV10 relaxed the best, and the other functionals took its lowest structure, which they relaxed again on metals and left as it was elsewhere, so another form may be lower in them. Each value is for the lowest structure found in which the adsorbate stays whole, counted from the clean slab and the free adsorbate, and is negative for binding. A member that reacted in every start, or in effect in its lowest structure, is missing. Reactions weren't searched for and no barrier was calculated, so a member with no remark on a lower product may be only metastable too. Members can also differ in their cell, as each one's coverage shows, and unlike surfaces in their slab's thickness and in how fully they're ended."], "members": [{"member": "SiF4", "note": "0.7 per nm²; no bond to the surface; its class is unchecked against measurements", "r²SCAN+rVV10": -0.25, "rev-vdW-DF2": -0.2, "RPBE-D3": -0.23, "HSE06-D3": -0.32, "ωB97M-V": -0.27}, {"member": "SF4", "note": "0.7 per nm²; no bond to the surface; its class is unchecked against measurements", "r²SCAN+rVV10": -0.28, "rev-vdW-DF2": -0.24, "RPBE-D3": -0.24, "HSE06-D3": -0.34, "ωB97M-V": -0.28}, {"member": "TiF4", "note": "0.7 per nm²; Ti partly bonded to the surface's S at 3.21 Å; its class is unchecked against measurements", "r²SCAN+rVV10": -0.34, "rev-vdW-DF2": -0.25, "RPBE-D3": -0.28, "HSE06-D3": -0.47, "ωB97M-V": -0.35}], "agreement": {"margin": 0.05, "all methods": {"on_each_member's_sign": {"agree": 3, "disagree": 0}, "on_each_pair's_order": {"agree": 0, "disagree": 0, "too_close_to_tell": 3}}, "rev-vdW-DF2 against r²SCAN+rVV10": {"on_each_member's_sign": {"agree": 3, "disagree": 0}, "on_each_pair's_order": {"agree": 0, "disagree": 0, "too_close_to_tell": 3}, "mean_difference": 0.06, "mean_absolute_difference_as_percent_of_the_mean_size": 20.7, "mean_absolute_difference_in_changes_between_members_as_percent_of_their_mean_size": 55.6}, "RPBE-D3 against r²SCAN+rVV10": {"on_each_member's_sign": {"agree": 3, "disagree": 0}, "on_each_pair's_order": {"agree": 0, "disagree": 0, "too_close_to_tell": 3}, "mean_difference": 0.04, "mean_absolute_difference_as_percent_of_the_mean_size": 13.8, "mean_absolute_difference_in_changes_between_members_as_percent_of_their_mean_size": 44.4}, "HSE06-D3 against r²SCAN+rVV10": {"on_each_member's_sign": {"agree": 3, "disagree": 0}, "on_each_pair's_order": {"agree": 2, "disagree": 0, "too_close_to_tell": 1}, "mean_difference": -0.0867, "mean_absolute_difference_as_percent_of_the_mean_size": 29.9, "mean_absolute_difference_in_changes_between_members_as_percent_of_their_mean_size": 77.8}, "ωB97M-V against r²SCAN+rVV10": {"on_each_member's_sign": {"agree": 3, "disagree": 0}, "on_each_pair's_order": {"agree": 2, "disagree": 0, "too_close_to_tell": 1}, "mean_difference": -0.01, "mean_absolute_difference_as_percent_of_the_mean_size": 3.4, "mean_absolute_difference_in_changes_between_members_as_percent_of_their_mean_size": 22.2}}}]}